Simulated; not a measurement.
{"series": "Ordered monolayers: R = 1H,1H,2H,2H-perfluorodecyl; bare Cu(111); 3.64 molecules per nm²", "what_changes": "the head", "about": "These values are gathered from the members' own records, and the series may have further members that aren't given here. A pair of members is compared in the methods that have both. The methods disagree on it if two put it in opposite orders, each by more than any stated margin, and it's otherwise too close to tell if one is within that margin. Signs are counted likewise. A percentage is null where the mean size is within the margin. Agreement between methods doesn't show that they're right.", "quantities": [{"quantity": "the energy of the equation, per molecule, in eV", "methods_and_checks": ["Plane-wave PAW DFT in VASP 6.6.1, at 0 K with no vibrations. rev-vdW-DF2 relaxed the structures, and r²SCAN+rVV10, optB88-vdW and BEEF-vdW are single points on those. These calculations missed our marks against measured monolayers, as their changes of work function are off by 69 to 87%, mostly too negative, and their energies are unchecked. A second, harder search of 55 random layers found a packing over 0.1 eV lower for 3 of them, by up to 0.3 eV (16%). It moved their changes of work function, which depend strongly on the packing, by about 0.14 eV (12%) on average, and by up to 1.6 eV."], "members": [{"member": "R–COOH → RCOO* + ½ H₂", "rev-vdW-DF2": -1.23, "r²SCAN+rVV10": -1.67, "optB88-vdW": -1.84, "BEEF-vdW": -1.27}, {"member": "R–C≡CH → RCC* + ½ H₂", "rev-vdW-DF2": -1.3, "r²SCAN+rVV10": -1.83, "optB88-vdW": -1.77, "BEEF-vdW": -1.06}, {"member": "R–NH₂ → RNH₂*", "rev-vdW-DF2": -1.27, "r²SCAN+rVV10": -1.62, "optB88-vdW": -1.77, "BEEF-vdW": -1.17}, {"member": "R–OH → RO* + ½ H₂", "rev-vdW-DF2": -0.84, "r²SCAN+rVV10": -1.25, "optB88-vdW": -1.39, "BEEF-vdW": -0.78}, {"member": "R–PO(OH)₂ → RPO₃* + H₂", "rev-vdW-DF2": -1.26, "r²SCAN+rVV10": -1.84, "optB88-vdW": -1.91, "BEEF-vdW": -1.08}, {"member": "R–PO(OH)₂ → RPO₃H* + ½ H₂", "rev-vdW-DF2": -1.96, "r²SCAN+rVV10": -2.44, "optB88-vdW": -2.59, "BEEF-vdW": -1.78}, {"member": "R–SH → RS* + ½ H₂", "rev-vdW-DF2": -1.77, "r²SCAN+rVV10": -2.17, "optB88-vdW": -2.25, "BEEF-vdW": -1.63}, {"member": "R–SO₃H → RSO₃* + ½ H₂", "rev-vdW-DF2": -1.7, "r²SCAN+rVV10": -2.22, "optB88-vdW": -2.35, "BEEF-vdW": -1.59}], "agreement": {"margin": 0.1, "all methods": {"on_each_member's_sign": {"agree": 8, "disagree": 0}, "on_each_pair's_order": {"agree": 21, "disagree": 3, "too_close_to_tell": 4}}, "r²SCAN+rVV10 against rev-vdW-DF2": {"on_each_member's_sign": {"agree": 8, "disagree": 0}, "on_each_pair's_order": {"agree": 21, "disagree": 0, "too_close_to_tell": 7}, "mean_difference": -0.464, "mean_absolute_difference_as_percent_of_the_mean_size": 32.7, "mean_absolute_difference_in_changes_between_members_as_percent_of_their_mean_size": 22.1}, "optB88-vdW against rev-vdW-DF2": {"on_each_member's_sign": {"agree": 8, "disagree": 0}, "on_each_pair's_order": {"agree": 21, "disagree": 0, "too_close_to_tell": 7}, "mean_difference": -0.568, "mean_absolute_difference_as_percent_of_the_mean_size": 40.1, "mean_absolute_difference_in_changes_between_members_as_percent_of_their_mean_size": 21.5}, "BEEF-vdW against rev-vdW-DF2": {"on_each_member's_sign": {"agree": 8, "disagree": 0}, "on_each_pair's_order": {"agree": 21, "disagree": 0, "too_close_to_tell": 7}, "mean_difference": 0.121, "mean_absolute_difference_as_percent_of_the_mean_size": 9.3, "mean_absolute_difference_in_changes_between_members_as_percent_of_their_mean_size": 23.8}}}, {"quantity": "the change of work function, in eV", "methods_and_checks": ["Plane-wave PAW DFT in VASP 6.6.1, at 0 K with no vibrations. rev-vdW-DF2 relaxed the structures, and r²SCAN+rVV10, optB88-vdW and BEEF-vdW are single points on those. These calculations missed our marks against measured monolayers, as their changes of work function are off by 69 to 87%, mostly too negative, and their energies are unchecked. A second, harder search of 55 random layers found a packing over 0.1 eV lower for 3 of them, by up to 0.3 eV (16%). It moved their changes of work function, which depend strongly on the packing, by about 0.14 eV (12%) on average, and by up to 1.6 eV."], "members": [{"member": "R–COOH → RCOO* + ½ H₂", "rev-vdW-DF2": 1.13, "r²SCAN+rVV10": 1.09, "optB88-vdW": 1.2, "BEEF-vdW": 1.32}, {"member": "R–C≡CH → RCC* + ½ H₂", "rev-vdW-DF2": -0.11, "r²SCAN+rVV10": -0.16, "optB88-vdW": -0.06, "BEEF-vdW": 0.03}, {"member": "R–NH₂ → RNH₂*", "rev-vdW-DF2": -1.36, "r²SCAN+rVV10": -1.44, "optB88-vdW": -1.34, "BEEF-vdW": -1.25}, {"member": "R–OH → RO* + ½ H₂", "rev-vdW-DF2": 0.73, "r²SCAN+rVV10": 0.72, "optB88-vdW": 0.78, "BEEF-vdW": 0.89}, {"member": "R–PO(OH)₂ → RPO₃* + H₂", "rev-vdW-DF2": 1.27, "r²SCAN+rVV10": 1.28, "optB88-vdW": 1.32, "BEEF-vdW": 1.5}, {"member": "R–PO(OH)₂ → RPO₃H* + ½ H₂", "rev-vdW-DF2": 0.5, "r²SCAN+rVV10": 0.45, "optB88-vdW": 0.55, "BEEF-vdW": 0.67}, {"member": "R–SH → RS* + ½ H₂", "rev-vdW-DF2": 0.18, "r²SCAN+rVV10": 0.16, "optB88-vdW": 0.23, "BEEF-vdW": 0.36}, {"member": "R–SO₃H → RSO₃* + ½ H₂", "rev-vdW-DF2": 0.87, "r²SCAN+rVV10": 0.83, "optB88-vdW": 0.92, "BEEF-vdW": 1.05}], "agreement": {"margin": 0.3, "all methods": {"on_each_member's_sign": {"agree": 6, "disagree": 0, "too_close_to_tell": 2}, "on_each_pair's_order": {"agree": 22, "disagree": 0, "too_close_to_tell": 6}}, "r²SCAN+rVV10 against rev-vdW-DF2": {"on_each_member's_sign": {"agree": 6, "disagree": 0, "too_close_to_tell": 2}, "on_each_pair's_order": {"agree": 22, "disagree": 0, "too_close_to_tell": 6}, "mean_difference": -0.035, "mean_absolute_difference_as_percent_of_the_mean_size": 4.9, "mean_absolute_difference_in_changes_between_members_as_percent_of_their_mean_size": 3.4}, "optB88-vdW against rev-vdW-DF2": {"on_each_member's_sign": {"agree": 6, "disagree": 0, "too_close_to_tell": 2}, "on_each_pair's_order": {"agree": 23, "disagree": 0, "too_close_to_tell": 5}, "mean_difference": 0.0488, "mean_absolute_difference_as_percent_of_the_mean_size": 6.3, "mean_absolute_difference_in_changes_between_members_as_percent_of_their_mean_size": 1.3}, "BEEF-vdW against rev-vdW-DF2": {"on_each_member's_sign": {"agree": 6, "disagree": 0, "too_close_to_tell": 2}, "on_each_pair's_order": {"agree": 23, "disagree": 0, "too_close_to_tell": 5}, "mean_difference": 0.17, "mean_absolute_difference_as_percent_of_the_mean_size": 22.1, "mean_absolute_difference_in_changes_between_members_as_percent_of_their_mean_size": 4.3}}}]}